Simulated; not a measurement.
{"material": "P-6m2 NbN(10-10) on Pnma BaH₂(001)", "family": "metals on semiconductors and insulators", "design": {"substrate": "BaH2", "film": "NbN P-6m2", "fit": 1}, "method": "One abrupt interface between two stoichiometric slabs in vacuum, at 0 K, with the film strained to the substrate. Indices are on the axes of each space group's standard setting. Each crystal was relaxed beforehand in r²SCAN+rVV10 in VASP. The learned potential PET-MAD ranked its faces and endings, and with D3 chose the arrangement, and but for magnetic metals and some other magnets set the film's thinning and inner displacements and each slab's far face, which DFT holds as they are. r²SCAN+rVV10 in our DFT code (PAW, 480 eV, dipole correction) relaxed up to 6 Å on each side of the interface, and the same atoms of each slab alone, for up to three pairs of endings. The values are those of the pair with the highest work of separation less the cost of its two cuts, which is the potential's less what the bare slabs gain in DFT. Band edges are those of the unstrained bulk crystals in HSE06, plus any spin–orbit shift from r²SCAN in VASP, lined up by the atoms' potentials in each slab's middle, and followed to the interface along any field there.", "check_against_measurements": {"summary": "The barriers were compared with published measurements on 249 pairs, whatever face was measured and with a pair's two barriers related by its measured gap, and were 0.45 eV off for electrons and 0.53 for holes (root mean square), with the largest misses on wide gaps. Their differences between two substrates under one metal beat predicting none, though for electrons only narrowly without the gaps of over 5 eV, but those between two metals on one substrate didn't: they were 0.44 eV off against 0.38, though 70% of those measured at 0.2 eV or more had the right sign. The works were compared with those of 62 pairs, mostly from liquid drops on ceramics or glass and then raised by 28% (the median by which the solid metals' calculated surface energies exceed their liquids' measured surface tensions), and were 0.76 J/m² too high on average, most of all on nitrides, SiC and diamond, and their differences were worse than predicting none (1.04 against 0.54 J/m²). The dipole is unchecked. Where two metals' barriers were calculated to differ by 0.65 eV or more, the measured difference was typically a third of that, so a ranking of metals is the calculation's, and may not hold in real contacts. The 25 electron barriers that were calculated at 0.6 eV or less, with 1.5 eV or more for holes, were 0.5 eV too low on average. About a fifth of the library was added after this comparison: most of its magnets, ordered alloys and semimetals, every crystal of over 24 atoms, and those with Pr, Nd or a noble gas. Eleven electron barriers with those metals, seven of them Cr's, were then 0.77 eV off, or 0.43 without Cr on BN, which was 2.2 eV too low. Three more were stopped unfinished.", "properties": {"electron barrier": {"bar": "missed, with an error in a change of substrate of 0.63 eV, against a bar of 0.40 and 1.31 for predicting no change", "least_change_taken_as_resolved": "0.65 eV"}, "hole barrier": {"bar": "missed, with an error in a change of substrate of 0.80 eV, against a bar of 0.40 and 1.71 for predicting no change", "least_change_taken_as_resolved": "0.8 eV"}}, "failed": {"a barrier's change between two metals on one substrate": "an error of 0.44 eV, against a bar of 0.40 and 0.38 for predicting no change", "work of separation": "an error in a change of 1.04 J/m², against a bar of 0.45 and 0.54 for predicting no change"}}, "warnings": ["Nothing tests how far the two crystals would react in time, or whether this interface could be grown. Other faces, endings or oxygen contents can give very different values."], "caution": "Some of these results are doubtful; see the notes after them.", "substrate": {"formula": "BaH2", "space_group": "Pnma", "lattice_lengths_A": [6.746, 4.127, 7.827], "face": "(001)", "cells_in_the_ending": 1, "outer_planes_before_relaxing": "H, Ba at 0.5 Å, H at 0.9 Å, H at 2.0 Å", "on_the_relaxed_bare_face": "each element's outermost atom lies at a depth of 0.0 Å for H and 0.3 Å for Ba", "hse06_gap_eV": 3.88, "r2scan_rvv10_gap_without_spin_orbit_coupling_eV": 3.29, "spin_orbit_coupling_included": true, "bare_ionisation_energy_eV": 4.52, "bare_electron_affinity_eV": 0.64}, "film": {"formula": "NbN", "space_group": "P-6m2", "lattice_lengths_A": [2.948, 2.948, 2.873], "face": "(10-10)", "cells_in_the_ending": 1, "outer_planes_before_relaxing": "N, Nb at 0.9 Å, N at 2.6 Å", "on_the_relaxed_bare_face": "each element's outermost atom lies at a depth of 0.0 Å for N and 0.6 Å for Nb", "note": "The lattice lengths are the unstrained crystal's, and the bare levels the strained film's.", "bare_work_function_eV": 5.65}, "fit": "10 cells of NbN(10-10) on 3 of BaH₂(001), with [1-213] along [010], in 83.5 Å² and 190 atoms; the film is strained by +0.9% and −2.3% in the plane and +0.5% along its normal", "values": {"electron_barrier_eV": 2.7, "hole_barrier_eV": 1.18, "work_of_separation_J_per_m2": 0.76, "shortest_distance_across_A": 1.84, "interface_dipole_eV": 2.31}, "standard_errors": {}, "definitions": {"electron_barrier_eV": "The substrate's conduction edge less the Fermi level.", "hole_barrier_eV": "The Fermi level less the substrate's valence edge.", "work_of_separation_J_per_m2": "The energy to part the interface into two relaxed slabs, with the film still strained.", "shortest_distance_across_A": "The shortest distance between an atom of the substrate and one of the film.", "interface_dipole_eV": "How far joining raises the film's levels against the substrate's, from where a common vacuum level puts them."}, "search": ["the learned potential PET-MAD, with D3's dispersion, relaxed 32 placings, and has a work of separation of 0.91 J/m² for this one", "BaH₂ ends, before relaxing and in one cell of its face, in H, Ba at 0.5 Å, H at 0.9 Å, H at 2.0 Å", "NbN ends, before relaxing and in one cell of its face, in N, Nb at 0.9 Å, N at 2.6 Å"], "other_endings": [], "bonding": "shortest distance across 1.84 Å (Nb–H, the film's atom first); contacts within 1.17 times their covalent radii and 0.7 Å of both atoms' shortest: Nb–H 2.4 per nm² at 1.84–1.92 Å, N–Ba 3.6 per nm² at 2.84–2.99 Å, Nb–Ba 2.4 per nm² at 3.43–3.45 Å", "structure": {"cell_A": [[4.127, 0.0, 0.0], [0.0, 20.239, 0.0], [0.0, 0.0, 44.8]], "symbols": "H Ba H H Ba H H Ba H H Ba H H Ba H H Ba H H Ba H H Ba H H Ba H H Ba H H Ba H H Ba H H Ba H H Ba H H Ba H H Ba H H Ba H H Ba H H Ba H H Ba H H Ba H H Ba H H Ba H H Ba H H Ba H H Ba H H Ba H H Ba H H Ba H H Ba H Nb N Nb N Nb N Nb N Nb N Nb N Nb N Nb N Nb N Nb N Nb N Nb N Nb N Nb N Nb N Nb N Nb N Nb N Nb N Nb N Nb N Nb N Nb N Nb N Nb N Nb N Nb N Nb N Nb N Nb N Nb N Nb N Nb N Nb N Nb N Nb N Nb N Nb N Nb N Nb N Nb N Nb N Nb N Nb N Nb N Nb N Nb N Nb N Nb N Nb N", "substrate_atoms": 90, "positions_from_the_learned_potential_A": [[1.05, 20.04, 6.9], [3.1, 5.08, 7.13], [3.1, 2.51, 7.33], [1.03, 4.31, 8.49], [1.03, 1.73, 8.78], [3.09, 6.5, 9.39], [3.09, 3.17, 10.43], [1.03, 5.12, 10.95], [1.03, 0.97, 11.3], [3.1, 5.76, 12.38], [3.1, 1.62, 12.72], [1.03, 3.57, 13.25], [1.03, 0.2, 14.32], [3.1, 4.99, 14.85], [3.1, 2.39, 15.19], [1.03, 4.36, 16.29], [1.03, 1.75, 16.63], [3.1, 6.55, 17.17], [3.1, 3.17, 18.23], [1.03, 5.13, 18.76], [1.03, 0.98, 19.11], [3.09, 5.81, 20.19], [3.1, 1.55, 20.54], [1.03, 3.57, 20.94], [1.03, 0.07, 21.69], [3.09, 4.9, 22.68], [3.1, 2.48, 22.88], [1.03, 4.11, 23.9], [1.04, 1.54, 24.25], [3.06, 6.32, 24.88], [1.05, 6.55, 6.9], [3.1, 11.82, 7.13], [3.1, 9.26, 7.33], [1.03, 11.06, 8.49], [1.03, 8.48, 8.78], [3.09, 13.24, 9.39], [3.09, 9.92, 10.43], [1.03, 11.87, 10.95], [1.03, 7.72, 11.3], [3.1, 12.51, 12.38], [3.1, 8.37, 12.72], [1.03, 10.32, 13.25], [1.03, 6.95, 14.32], [3.1, 11.74, 14.85], [3.1, 9.14, 15.19], [1.03, 11.1, 16.29], [1.03, 8.5, 16.63], [3.1, 13.29, 17.17], [3.1, 9.92, 18.23], [1.03, 11.87, 18.76], [1.03, 7.73, 19.11], [3.09, 12.5, 20.26], [3.09, 8.4, 20.61], [1.03, 10.33, 21.05], [1.01, 7.06, 22.18], [3.06, 11.88, 22.9], [3.06, 9.24, 23.12], [1.0, 11.07, 24.04], [0.99, 8.56, 24.5], [3.05, 14.06, 25.43], [1.05, 13.3, 6.9], [3.1, 18.57, 7.13], [3.1, 16.0, 7.33], [1.03, 17.8, 8.49], [1.03, 15.22, 8.78], [3.09, 19.99, 9.39], [3.09, 16.66, 10.43], [1.03, 18.61, 10.95], [1.03, 14.47, 11.3], [3.1, 19.26, 12.38], [3.1, 15.11, 12.72], [1.03, 17.06, 13.25], [1.03, 13.69, 14.32], [3.1, 18.48, 14.85], [3.1, 15.88, 15.19], [1.03, 17.85, 16.29], [1.03, 15.25, 16.63], [3.1, 20.04, 17.17], [3.1, 16.67, 18.23], [1.03, 18.62, 18.76], [1.03, 14.47, 19.11], [3.09, 19.23, 20.02], [3.09, 15.11, 20.56], [1.03, 16.96, 20.88], [1.01, 13.78, 22.28], [3.1, 18.46, 22.44], [3.09, 15.86, 22.99], [1.03, 17.89, 23.75], [1.03, 15.49, 24.51], [3.1, 0.24, 23.74], [3.04, 10.08, 37.9], [3.04, 12.1, 37.03], [2.0, 11.09, 35.35], [2.0, 13.11, 34.48], [3.04, 10.08, 32.77], [3.04, 12.1, 31.91], [2.01, 11.09, 30.2], [1.99, 13.09, 29.31], [0.97, 12.07, 27.57], [3.04, 12.02, 26.92], [3.04, 14.13, 37.9], [3.04, 16.15, 37.03], [2.0, 15.14, 35.35], [2.0, 17.16, 34.48], [3.04, 14.13, 32.77], [3.04, 16.15, 31.91], [2.01, 15.12, 30.19], [2.02, 17.16, 29.36], [0.97, 16.17, 27.69], [3.04, 16.2, 26.9], [0.97, 12.11, 37.9], [0.97, 14.13, 37.03], [4.07, 13.11, 35.35], [4.07, 15.14, 34.48], [0.97, 12.1, 32.77], [0.97, 14.12, 31.91], [4.07, 13.11, 30.17], [4.07, 15.14, 29.34], [3.04, 14.11, 27.39], [0.97, 14.13, 26.91], [3.04, 18.18, 37.9], [3.04, 20.2, 37.03], [2.0, 19.19, 35.35], [2.0, 0.97, 34.48], [3.04, 18.17, 32.77], [3.04, 20.2, 31.91], [2.01, 19.19, 30.21], [2.01, 0.98, 29.36], [0.98, 20.2, 27.64], [3.04, 20.23, 26.94], [0.97, 16.15, 37.9], [0.97, 18.17, 37.03], [4.07, 17.16, 35.35], [4.07, 19.19, 34.48], [0.97, 16.15, 32.77], [0.97, 18.17, 31.91], [4.08, 17.15, 30.21], [4.07, 19.19, 29.35], [3.04, 18.19, 27.57], [0.98, 18.17, 26.97], [3.04, 1.99, 37.9], [3.04, 4.01, 37.03], [2.0, 2.99, 35.35], [2.0, 5.02, 34.48], [3.04, 1.98, 32.77], [3.04, 4.0, 31.91], [2.0, 3.01, 30.2], [1.93, 4.98, 29.38], [1.0, 4.05, 27.61], [3.05, 4.0, 26.87], [0.97, 20.2, 37.9], [0.97, 1.98, 37.03], [4.07, 0.97, 35.35], [4.07, 2.99, 34.48], [0.97, 20.2, 32.77], [0.97, 1.98, 31.91], [4.07, 0.98, 30.21], [4.07, 3.02, 29.34], [3.05, 2.0, 27.62], [0.99, 2.01, 26.96], [3.04, 6.03, 37.9], [3.04, 8.05, 37.03], [2.0, 7.04, 35.35], [2.0, 9.07, 34.48], [3.04, 6.03, 32.77], [3.04, 8.05, 31.91], [2.02, 7.02, 30.21], [2.02, 9.04, 29.37], [0.96, 7.99, 27.72], [3.03, 8.07, 26.89], [0.97, 4.01, 37.9], [0.97, 6.03, 37.03], [4.07, 5.02, 35.35], [4.07, 7.04, 34.48], [0.97, 4.01, 32.77], [0.97, 6.03, 31.91], [4.06, 5.03, 30.18], [0.0, 7.07, 29.43], [3.04, 6.03, 26.68], [0.98, 6.06, 26.71], [0.97, 8.06, 37.9], [0.97, 10.08, 37.03], [4.07, 9.07, 35.35], [4.07, 11.09, 34.48], [0.97, 8.05, 32.77], [0.97, 10.08, 31.91], [4.09, 9.04, 30.22], [4.08, 11.08, 29.34], [3.03, 10.05, 27.61], [0.97, 9.99, 26.96]], "relaxed_positions_A": [[1.05, 20.04, 6.9], [3.1, 5.08, 7.13], [3.1, 2.51, 7.33], [1.03, 4.31, 8.49], [1.03, 1.73, 8.78], [3.09, 6.5, 9.39], [3.09, 3.17, 10.43], [1.03, 5.12, 10.95], [1.03, 0.97, 11.3], [3.1, 5.76, 12.38], [3.1, 1.62, 12.72], [1.03, 3.57, 13.25], [1.03, 0.2, 14.32], [3.1, 4.99, 14.85], [3.1, 2.39, 15.19], [1.03, 4.36, 16.29], [1.03, 1.75, 16.63], [3.1, 6.55, 17.17], [3.1, 3.17, 18.23], [1.03, 5.13, 18.76], [1.03, 0.98, 19.11], [3.09, 5.81, 20.22], [3.09, 1.54, 20.52], [1.03, 3.59, 21.06], [1.03, 0.07, 21.77], [3.08, 4.92, 22.66], [3.09, 2.48, 22.92], [1.02, 4.19, 24.13], [1.03, 1.53, 24.19], [3.08, 6.45, 24.88], [1.05, 6.55, 6.9], [3.1, 11.82, 7.13], [3.1, 9.26, 7.33], [1.03, 11.06, 8.49], [1.03, 8.48, 8.78], [3.09, 13.24, 9.39], [3.09, 9.92, 10.43], [1.03, 11.87, 10.95], [1.03, 7.72, 11.3], [3.1, 12.51, 12.38], [3.1, 8.37, 12.72], [1.03, 10.32, 13.25], [1.03, 6.95, 14.32], [3.1, 11.74, 14.85], [3.1, 9.14, 15.19], [1.03, 11.1, 16.29], [1.03, 8.5, 16.63], [3.1, 13.29, 17.17], [3.1, 9.92, 18.23], [1.03, 11.87, 18.76], [1.03, 7.73, 19.11], [3.09, 12.45, 20.25], [3.09, 8.38, 20.56], [1.02, 10.31, 21.23], [1.02, 7.03, 22.2], [3.07, 11.86, 22.76], [3.06, 9.23, 23.12], [1.01, 11.21, 24.18], [1.0, 8.62, 24.38], [3.06, 14.07, 25.52], [1.05, 13.3, 6.9], [3.1, 18.57, 7.13], [3.1, 16.0, 7.33], [1.03, 17.8, 8.49], [1.03, 15.22, 8.78], [3.09, 19.99, 9.39], [3.09, 16.66, 10.43], [1.03, 18.61, 10.95], [1.03, 14.47, 11.3], [3.1, 19.26, 12.38], [3.1, 15.11, 12.72], [1.03, 17.06, 13.25], [1.03, 13.69, 14.32], [3.1, 18.48, 14.85], [3.1, 15.88, 15.19], [1.03, 17.85, 16.29], [1.03, 15.25, 16.63], [3.1, 20.04, 17.17], [3.1, 16.67, 18.23], [1.03, 18.62, 18.76], [1.03, 14.47, 19.11], [3.09, 19.19, 20.09], [3.09, 15.1, 20.49], [1.03, 16.93, 20.98], [1.01, 13.68, 22.21], [3.09, 18.39, 22.5], [3.08, 15.68, 22.98], [1.03, 17.79, 23.92], [1.01, 15.32, 24.4], [3.09, 0.18, 23.85], [3.05, 10.12, 37.96], [3.05, 12.14, 37.09], [2.02, 11.12, 35.41], [2.02, 13.15, 34.54], [3.05, 10.11, 32.84], [3.05, 12.14, 31.98], [2.02, 11.13, 30.26], [2.0, 13.12, 29.38], [0.97, 12.1, 27.64], [3.03, 12.02, 27.02], [3.05, 14.16, 37.96], [3.05, 16.18, 37.09], [2.02, 15.17, 35.41], [2.02, 17.2, 34.54], [3.05, 14.16, 32.84], [3.05, 16.18, 31.98], [2.02, 15.16, 30.25], [2.02, 17.19, 29.42], [1.0, 16.19, 27.72], [3.06, 16.22, 26.99], [0.99, 12.14, 37.96], [0.99, 14.16, 37.09], [4.08, 13.15, 35.41], [4.08, 15.17, 34.54], [0.99, 12.14, 32.84], [0.99, 14.16, 31.98], [4.08, 13.14, 30.23], [4.11, 15.18, 29.41], [3.05, 14.13, 27.44], [0.99, 14.16, 26.99], [3.05, 18.21, 37.96], [3.05, 20.23, 37.09], [2.02, 19.22, 35.41], [2.02, 1.01, 34.54], [3.05, 18.21, 32.84], [3.05, 20.23, 31.98], [2.02, 19.22, 30.27], [2.02, 1.01, 29.42], [1.0, 20.23, 27.7], [3.06, 20.28, 27.04], [0.99, 16.19, 37.96], [0.99, 18.21, 37.09], [4.08, 17.2, 35.41], [4.08, 19.22, 34.54], [0.99, 16.18, 32.84], [0.99, 18.21, 31.98], [4.08, 17.19, 30.27], [4.09, 19.23, 29.42], [3.06, 18.22, 27.64], [0.99, 18.23, 27.07], [3.05, 2.02, 37.96], [3.05, 4.04, 37.09], [2.02, 3.03, 35.41], [2.02, 5.05, 34.54], [3.05, 2.02, 32.84], [3.05, 4.04, 31.98], [2.0, 3.05, 30.27], [1.92, 5.01, 29.46], [1.01, 4.1, 27.65], [3.06, 4.06, 26.99], [0.99, 20.24, 37.96], [0.99, 2.02, 37.09], [4.08, 1.01, 35.41], [4.08, 3.03, 34.54], [0.99, 20.23, 32.84], [0.99, 2.02, 31.98], [4.08, 1.01, 30.27], [4.08, 3.07, 29.41], [3.07, 2.03, 27.69], [1.0, 2.07, 27.03], [3.05, 6.07, 37.96], [3.05, 8.09, 37.09], [2.02, 7.08, 35.41], [2.02, 9.1, 34.54], [3.05, 6.06, 32.84], [3.05, 8.09, 31.98], [2.04, 7.05, 30.28], [2.02, 9.06, 29.44], [0.97, 8.0, 27.77], [3.05, 8.08, 27.0], [0.99, 4.04, 37.96], [0.99, 6.06, 37.09], [4.08, 5.05, 35.41], [4.08, 7.08, 34.54], [0.99, 4.04, 32.84], [0.99, 6.06, 31.98], [4.06, 5.07, 30.26], [0.05, 7.12, 29.51], [3.05, 6.07, 26.68], [0.99, 6.11, 26.68], [0.99, 8.09, 37.96], [0.99, 10.11, 37.09], [4.08, 9.1, 35.41], [4.08, 11.13, 34.54], [0.99, 8.09, 32.84], [0.99, 10.11, 31.98], [4.1, 9.09, 30.29], [4.09, 11.12, 29.41], [3.03, 10.08, 27.69], [0.97, 9.98, 27.04]], "largest_force_eV_per_A": 0.065}, "notes_on_the_results": {"known_limit": "Against measurements of liquid metals on crystals with a gap, this method's works of separation did worse than predicting no change. They are those of ideal, clean faces, and can be many times the measured ones, above all on diamond, SiC and nitrides. ", "warnings": ["The joined cell has rearranged, moving an atom of H in BaH₂ by 1.2 Å, and another search could end elsewhere."]}, "run_times": ["structure search with the learned potential PET-MAD and D3 (190 atoms): 212 s on 16 vCPUs (AMD EPYC).", "r²SCAN+rVV10 potentials and edges of a bulk crystal in our DFT code (12 atoms): 6 s on 16 vCPUs (AMD EPYC).", "HSE06 band edges of a bulk crystal in our DFT code (12 atoms): 14 s on 16 vCPUs (Intel Xeon).", "r²SCAN+rVV10 relaxation of a slab in our DFT code, 3 runs (90 to 190 atoms): 52 to 791 s each on 16 vCPUs (AMD EPYC, Intel Xeon).", "r²SCAN+rVV10 single point of a slab in our DFT code, 3 runs (90 to 190 atoms): 33 to 417 s each on 16 vCPUs (AMD EPYC, Intel Xeon)."]}